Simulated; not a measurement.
{"formula": "MgRu2Sb2", "space_group": "I4/mmm", "property": "Bader charges", "method": {"name": "r²SCAN, with Bader's analysis of the density", "program": "our DFT code", "known_error": "In our tests on over 100 crystals, our DFT code's and VASP's mean charges of an element differed by 0.01 e in the median, and by about 0.3 e at most, in perchlorates, where our DFT code's match a calculation with all the electrons."}, "notes": ["A Bader charge is not an oxidation state: in a salt it's usually smaller, and in an alloy it also counts how the atoms share the space.", "Our own script averages the atoms' charges, and gives any maximum of the density on a bond between two like atoms of a non-metal or metalloid to those atoms.", "Electrons between the atoms, as in an electride, count as an atom's unless the density has a maximum there.", "The values leave out spin–orbit coupling."], "structure": {"cell": {"a": 4.422, "c": 10.698}, "sites": [["Mg", "2a", 0, 0, 0], ["Ru", "4d", 0, 0.5, 0.25], ["Sb", "4e", 0, 0, 0.3694]], "relaxed_in": "r²SCAN", "starting_structure": "a guess, made by putting other elements into a known structure and scaling its cell"}, "values": {"mean_charges_e": {"Mg": 1.58, "Ru": -0.67, "Sb": -0.12}, "mean_basin_volumes_Å3": {"Mg": 8.6, "Ru": 22.4, "Sb": 25.6}}, "ground_state": {"method": "r²SCAN", "program": "our DFT code", "energy_above_hull_meV_per_atom": 311, "magnetic_order": "none"}, "run_times": {"this_property": ["Our DFT code, r²SCAN single point with Bader charges (5 atoms, 864 k-points): 13 s on 4 vCPUs (AMD EPYC)."]}}